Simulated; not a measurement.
{"material": "Cmmm Nb₅B₆(010) on Pa-3 MgTe₂(100)", "family": "metals on semiconductors and insulators", "design": {"substrate": "MgTe2", "film": "Nb5B6", "fit": 1}, "method": "One abrupt interface between two stoichiometric slabs in vacuum, at 0 K, with the film strained to the substrate. Each crystal was relaxed beforehand in r²SCAN+rVV10 in VASP. The learned potential PET-MAD ranked its faces and endings, and with D3 chose the arrangement, and but for a ferromagnet set the film's thinning and inner displacements and each slab's far face, which DFT holds as they are. r²SCAN+rVV10 in our DFT code (PAW, 480 eV, dipole correction) relaxed up to 6 Å on each side of the interface, and the same atoms of each slab alone, for up to three pairs of endings. The values are those of the pair with the highest work of separation less what its two cuts cost in the potential. Band edges are those of the unstrained bulk crystals in HSE06, plus any spin–orbit shift from r²SCAN in VASP, lined up by the atoms' potentials in each slab's middle, and followed to the interface along any field there.", "check_against_measurements": {"summary": "The barriers were compared with published measurements on 249 pairs, whatever face was measured and with a pair's two barriers related by its measured gap, and were 0.45 eV off for electrons and 0.53 for holes (root mean square), with the largest misses on wide gaps. Their differences between two substrates under one metal beat predicting none, though for electrons only narrowly without the gaps of over 5 eV, but those between two metals on one substrate didn't: they were 0.44 eV off against 0.38, though 70% of those measured at 0.2 eV or more had the right sign. The works were compared with those of 62 pairs, mostly from liquid drops on ceramics or glass and then raised by 28% (the median by which the solid metals' calculated surface energies exceed their liquids' measured surface tensions), and were 0.76 J/m² too high on average, most of all on nitrides, SiC and diamond, and their differences were worse than predicting none (1.04 against 0.54 J/m²). The dipole is unchecked. Where two metals' barriers were calculated to differ by 0.65 eV or more, the measured difference was typically a third of that, so a ranking of metals is the calculation's, and may not hold in real contacts. The 25 electron barriers that were calculated at 0.6 eV or less, with 1.5 eV or more for holes, were 0.5 eV too low on average. About a fifth of the library was added after this comparison: most of its magnets, ordered alloys and semimetals, every crystal of over 24 atoms, and those with Pr, Nd or a noble gas. Eleven electron barriers with those metals, seven of them Cr's, were then 0.77 eV off, or 0.43 without Cr on BN, which was 2.2 eV too low. Three more were stopped unfinished.", "properties": {"electron barrier": {"bar": "missed, with an error in a change of substrate of 0.63 eV, against a bar of 0.40 and 1.31 for predicting no change", "least_change_taken_as_resolved": "0.65 eV"}, "hole barrier": {"bar": "missed, with an error in a change of substrate of 0.80 eV, against a bar of 0.40 and 1.71 for predicting no change", "least_change_taken_as_resolved": "0.8 eV"}}, "failed": {"a barrier's change between two metals on one substrate": "an error of 0.44 eV, against a bar of 0.40 and 0.38 for predicting no change", "work of separation": "an error in a change of 1.04 J/m², against a bar of 0.45 and 0.54 for predicting no change"}}, "known_limit": "Against measurements of liquid metals on crystals with a gap, this method's works of separation did worse than predicting no change. They are those of ideal, clean faces, and can be many times the measured ones, above all on diamond, SiC and nitrides. Where a line on other endings gives only their values, their warnings weren't printed. Such an ending may have a field, charge in its bands, next to no gap or rearranged atoms, as about half of those in a test of junctions did.", "warnings": ["Nothing tests whether the two crystals would react, or whether this interface could be grown. Other faces, endings or oxygen contents can give very different values."], "caution": "Some of these results are doubtful; see the notes after them.", "substrate": {"formula": "MgTe2", "space_group": "Pa-3", "lattice_lengths_A": [7.043, 7.043, 7.043], "face": "(100)", "cells_in_the_ending": 1, "outer_planes_before_relaxing": "Te₂, Mg₂ at 0.8 Å, Te₂ at 1.6 Å", "hse06_gap_eV": 1.74, "spin_orbit_coupling_included": true, "bare_ionisation_energy_eV": 5.51, "bare_electron_affinity_eV": 3.77}, "film": {"formula": "Nb5B6", "space_group": "Cmmm", "lattice_lengths_A": [3.152, 22.757, 3.299], "face": "(010)", "cells_in_the_ending": 1, "outer_planes_before_relaxing": "Nb, B at 0.7 Å, B at 1.8 Å, Nb at 2.5 Å", "bare_work_function_eV": 4.26}, "fit": "5 cells of Nb₅B₆(010) on 1 of MgTe₂(100), with [201] along [010], in 49.6 Å² and 152 atoms; the film is strained by −0.1% and −4.5% in the plane and +1.3% along its normal", "values": {"electron_barrier_eV": 0.19, "hole_barrier_eV": 1.55, "work_of_separation_J_per_m2": 2.54, "shortest_distance_across_A": 2.83, "interface_dipole_eV": 0.3}, "standard_errors": {"electron_barrier_eV": 0.2, "hole_barrier_eV": 0.2}, "definitions": {"electron_barrier_eV": "The substrate's conduction edge less the Fermi level.", "hole_barrier_eV": "The Fermi level less the substrate's valence edge.", "work_of_separation_J_per_m2": "The energy to part the interface into two relaxed slabs, with the film still strained.", "shortest_distance_across_A": "The shortest distance between an atom of the substrate and one of the film.", "interface_dipole_eV": "How far joining raises the film's levels against the substrate's, from where a common vacuum level puts them.", "standard_errors": "Rough allowances for tied endings, a field in a slab or charge in r²SCAN's bands. They aren't statistical, and leave out the method's own error."}, "search": ["the learned potential PET-MAD, with D3's dispersion, relaxed 32 placings of 2 pairs of endings, and has a work of separation of 2.55 J/m² for this one", "MgTe₂ ends, before relaxing and in one cell of its face, in Te₂, Mg₂ at 0.8 Å, Te₂ at 1.6 Å", "Nb₅B₆ ends, before relaxing and in one cell of its face, in Nb, B at 0.7 Å, B at 1.8 Å, Nb at 2.5 Å"], "other_endings": ["in the same DFT with Nb₅B₆ ending in Nb, B at 0.7 Å, B at 1.7 Å, Nb at 2.6 Å, which ranks 0.08 J/m² behind: electron barrier 0.19 eV, hole barrier 1.55 eV, dipole +0.27 eV and work of separation 2.46 J/m²"], "bonding": "shortest distance across 2.83 Å (Nb–Te, the film's atom first); contacts within 1.17 times their covalent radii and 0.7 Å of both atoms' shortest: Nb–Te 20.2 per nm² at 2.83–3.04 Å", "structure": {"cell_A": [[7.043, 0.0, 0.0], [0.0, 7.043, 0.0], [0.0, 0.0, 60.48]], "symbols": "Te Te Mg Mg Te Te Te Te Mg Mg Te Te Te Te Mg Mg Te Te Te Te Mg Mg Te Te Te Te Mg Mg Te Te Te Te Mg Mg Te Te Te Te Mg Mg Te Te Nb B B Nb B B Nb Nb B B Nb Nb B B Nb B B Nb Nb B B Nb Nb B B Nb B B Nb Nb B B Nb Nb B B Nb B B Nb Nb B B Nb Nb B B Nb B B Nb Nb B B Nb Nb B B Nb B B Nb Nb B B Nb Nb B B Nb B B Nb Nb B B Nb Nb B B Nb B B Nb Nb B B Nb Nb B B Nb B B Nb Nb B B Nb Nb B B Nb B B Nb Nb B B Nb", "substrate_atoms": 42, "positions_from_the_learned_potential_A": [[4.35, 6.11, 6.91], [6.22, 2.59, 6.9], [6.91, 7.02, 7.98], [3.66, 3.49, 7.98], [2.73, 0.72, 8.44], [0.8, 4.24, 8.43], [4.34, 4.35, 10.57], [6.22, 0.83, 10.57], [0.04, 3.55, 11.25], [3.48, 0.03, 11.26], [2.72, 2.72, 12.09], [0.8, 6.25, 12.09], [4.32, 6.25, 14.02], [6.25, 2.72, 14.02], [0.0, 0.0, 14.82], [3.52, 3.52, 14.82], [2.72, 0.8, 15.62], [0.8, 4.32, 15.62], [4.32, 4.32, 17.54], [6.25, 0.8, 17.54], [0.0, 3.52, 18.34], [3.52, 0.0, 18.34], [2.72, 2.72, 19.14], [0.8, 6.25, 19.14], [4.32, 6.25, 21.06], [6.25, 2.72, 21.06], [0.0, 0.0, 21.86], [3.52, 3.52, 21.86], [2.72, 0.8, 22.66], [0.8, 4.32, 22.66], [4.32, 4.32, 24.58], [6.25, 0.8, 24.58], [7.0, 3.49, 25.43], [3.49, 0.03, 25.21], [2.73, 2.72, 26.2], [0.82, 6.22, 26.19], [4.59, 5.94, 29.88], [6.67, 2.91, 28.22], [6.61, 0.24, 28.48], [4.08, 3.53, 28.53], [2.62, 2.12, 30.47], [1.07, 5.92, 30.51], [6.74, 3.31, 53.58], [4.63, 2.6, 52.85], [6.04, 1.9, 51.9], [5.33, 4.01, 50.99], [6.04, 1.9, 50.08], [0.4, 1.19, 49.12], [6.74, 3.31, 48.37], [4.63, 2.6, 46.53], [6.74, 3.31, 45.76], [1.11, 2.6, 44.73], [6.04, 1.9, 43.95], [5.33, 4.01, 42.12], [6.04, 1.9, 41.36], [4.63, 2.6, 40.39], [6.74, 3.31, 39.48], [0.4, 1.19, 38.57], [6.04, 1.9, 37.6], [5.33, 4.01, 36.85], [6.04, 1.89, 34.98], [5.34, 4.02, 34.2], [6.73, 3.3, 33.21], [4.6, 2.6, 32.46], [5.33, 0.49, 53.58], [3.22, 6.83, 52.85], [4.63, 6.12, 51.9], [3.92, 1.19, 50.99], [4.63, 6.12, 50.08], [6.04, 5.42, 49.12], [5.33, 0.49, 48.37], [3.22, 6.83, 46.53], [5.33, 0.49, 45.76], [6.74, 6.83, 44.73], [4.63, 6.12, 43.95], [3.92, 1.19, 42.12], [4.63, 6.12, 41.36], [3.22, 6.83, 40.39], [5.33, 0.49, 39.48], [6.04, 5.42, 38.57], [4.63, 6.12, 37.6], [3.93, 1.2, 36.86], [4.63, 6.13, 34.98], [3.92, 1.18, 34.21], [5.35, 0.5, 33.2], [3.17, 6.87, 32.31], [3.92, 4.72, 53.58], [1.81, 4.01, 52.85], [3.22, 3.31, 51.9], [2.52, 5.42, 50.99], [3.22, 3.31, 50.08], [4.63, 2.6, 49.12], [3.92, 4.71, 48.37], [1.81, 4.01, 46.53], [3.92, 4.72, 45.76], [5.33, 4.01, 44.73], [3.22, 3.31, 43.95], [2.51, 5.42, 42.12], [3.22, 3.31, 41.36], [1.81, 4.01, 40.39], [3.92, 4.72, 39.48], [4.63, 2.6, 38.57], [3.22, 3.31, 37.6], [2.52, 5.42, 36.86], [3.22, 3.32, 35.0], [2.52, 5.43, 34.21], [3.91, 4.72, 33.23], [1.8, 3.99, 32.46], [2.52, 1.9, 53.58], [0.4, 1.19, 52.85], [1.81, 0.49, 51.9], [1.11, 2.6, 50.99], [1.81, 0.49, 50.08], [3.22, 6.83, 49.12], [2.52, 1.9, 48.37], [0.4, 1.19, 46.53], [2.52, 1.9, 45.76], [3.92, 1.19, 44.73], [1.81, 0.49, 43.95], [1.11, 2.6, 42.12], [1.81, 0.49, 41.36], [0.4, 1.2, 40.39], [2.52, 1.9, 39.48], [3.22, 6.83, 38.57], [1.81, 0.49, 37.6], [1.11, 2.6, 36.86], [1.81, 0.49, 35.03], [1.1, 2.59, 34.24], [2.51, 1.89, 33.36], [0.48, 1.18, 32.39], [1.11, 6.12, 53.58], [6.04, 5.42, 52.85], [0.4, 4.71, 51.9], [6.74, 6.83, 50.99], [0.4, 4.71, 50.08], [1.81, 4.01, 49.12], [1.11, 6.12, 48.37], [6.04, 5.42, 46.53], [1.11, 6.12, 45.76], [2.51, 5.42, 44.73], [0.4, 4.71, 43.95], [6.74, 6.83, 42.12], [0.4, 4.72, 41.36], [6.04, 5.42, 40.39], [1.11, 6.13, 39.48], [1.81, 4.01, 38.57], [0.4, 4.72, 37.6], [6.74, 6.83, 36.85], [0.4, 4.71, 35.01], [6.74, 6.84, 34.21], [1.11, 6.13, 33.34], [6.04, 5.44, 32.38]], "relaxed_positions_A": [[4.35, 6.11, 6.91], [6.22, 2.59, 6.9], [6.91, 7.02, 7.98], [3.66, 3.49, 7.98], [2.73, 0.72, 8.44], [0.8, 4.24, 8.43], [4.34, 4.35, 10.57], [6.22, 0.83, 10.57], [0.04, 3.55, 11.25], [3.48, 0.03, 11.26], [2.72, 2.72, 12.09], [0.8, 6.25, 12.09], [4.32, 6.25, 14.02], [6.25, 2.72, 14.02], [0.0, 0.0, 14.82], [3.52, 3.52, 14.82], [2.72, 0.8, 15.62], [0.8, 4.32, 15.62], [4.32, 4.32, 17.54], [6.25, 0.8, 17.54], [0.0, 3.52, 18.34], [3.52, 0.0, 18.34], [2.72, 2.72, 19.14], [0.8, 6.25, 19.14], [4.32, 6.25, 21.06], [6.25, 2.72, 21.06], [0.0, 0.0, 21.86], [3.52, 3.52, 21.86], [2.72, 0.8, 22.66], [0.8, 4.32, 22.66], [4.32, 4.32, 24.58], [6.25, 0.8, 24.58], [6.99, 3.47, 25.48], [3.49, 0.01, 25.24], [2.71, 2.71, 26.17], [0.83, 6.19, 26.2], [4.57, 5.89, 29.87], [6.66, 2.86, 28.25], [6.6, 0.18, 28.51], [4.05, 3.51, 28.53], [2.63, 2.14, 30.49], [1.06, 5.95, 30.53], [6.75, 3.32, 53.62], [4.64, 2.62, 52.9], [6.05, 1.91, 51.95], [5.35, 4.03, 51.04], [6.05, 1.91, 50.13], [0.41, 1.21, 49.17], [6.75, 3.32, 48.42], [4.64, 2.62, 46.58], [6.75, 3.32, 45.8], [1.12, 2.62, 44.78], [6.05, 1.91, 44.0], [5.34, 4.03, 42.16], [6.05, 1.92, 41.41], [4.64, 2.62, 40.44], [6.75, 3.32, 39.53], [0.41, 1.21, 38.61], [6.05, 1.91, 37.65], [5.34, 4.03, 36.89], [6.05, 1.92, 35.03], [5.34, 4.04, 34.21], [6.75, 3.32, 33.24], [4.62, 2.59, 32.47], [5.34, 0.51, 53.62], [3.23, 6.84, 52.9], [4.64, 6.14, 51.95], [3.94, 1.21, 51.04], [4.64, 6.14, 50.13], [6.05, 5.44, 49.17], [5.34, 0.5, 48.42], [3.23, 6.84, 46.58], [5.34, 0.51, 45.8], [6.75, 6.84, 44.78], [4.64, 6.14, 44.0], [3.93, 1.21, 42.16], [4.64, 6.14, 41.41], [3.23, 6.85, 40.44], [5.34, 0.51, 39.53], [6.05, 5.44, 38.61], [4.64, 6.14, 37.65], [3.94, 1.21, 36.89], [4.64, 6.14, 35.02], [3.93, 1.2, 34.23], [5.36, 0.52, 33.25], [3.21, 6.86, 32.31], [3.94, 4.73, 53.62], [1.82, 4.03, 52.9], [3.23, 3.32, 51.95], [2.53, 5.44, 51.04], [3.23, 3.32, 50.13], [4.64, 2.62, 49.17], [3.94, 4.73, 48.42], [1.82, 4.03, 46.58], [3.94, 4.73, 45.8], [5.34, 4.03, 44.78], [3.23, 3.32, 44.0], [2.53, 5.44, 42.16], [3.23, 3.32, 41.41], [1.82, 4.03, 40.44], [3.94, 4.73, 39.53], [4.64, 2.62, 38.61], [3.23, 3.32, 37.65], [2.52, 5.44, 36.9], [3.24, 3.33, 35.05], [2.53, 5.45, 34.24], [3.92, 4.73, 33.27], [1.81, 4.02, 32.46], [2.53, 1.91, 53.62], [0.41, 1.21, 52.9], [1.82, 0.5, 51.95], [1.12, 2.62, 51.04], [1.82, 0.5, 50.13], [3.23, 6.84, 49.17], [2.53, 1.91, 48.42], [0.41, 1.21, 46.58], [2.53, 1.92, 45.8], [3.94, 1.21, 44.78], [1.82, 0.5, 44.0], [1.12, 2.62, 42.16], [1.82, 0.51, 41.41], [0.41, 1.21, 40.44], [2.53, 1.92, 39.53], [3.23, 6.85, 38.61], [1.82, 0.51, 37.65], [1.12, 2.62, 36.9], [1.82, 0.51, 35.06], [1.11, 2.62, 34.26], [2.53, 1.9, 33.38], [0.5, 1.18, 32.43], [1.12, 6.14, 53.62], [6.05, 5.43, 52.9], [0.42, 4.73, 51.95], [6.75, 6.84, 51.04], [0.41, 4.73, 50.13], [1.82, 4.03, 49.17], [1.12, 6.14, 48.42], [6.05, 5.44, 46.58], [1.12, 6.14, 45.8], [2.53, 5.44, 44.78], [0.41, 4.73, 44.0], [6.75, 6.84, 42.16], [0.41, 4.73, 41.41], [6.05, 5.44, 40.44], [1.12, 6.14, 39.53], [1.82, 4.03, 38.61], [0.41, 4.73, 37.65], [6.75, 6.85, 36.89], [0.4, 4.73, 35.05], [6.75, 6.85, 34.24], [1.12, 6.14, 33.37], [6.04, 5.48, 32.4]], "largest_force_eV_per_A": 0.058}, "notes_on_the_results": {"warnings": ["The Fermi level has reached r²SCAN's own conduction band, whose carriers hold it back, so the barriers are less sure. The edges are read just behind the relaxed atoms.", "The interface has rearranged, moving an atom of Te in MgTe₂ by 1.8 Å. The work includes that, and another search could end elsewhere."]}, "run_times": ["structure search with the learned potential PET-MAD and D3 (152 atoms): 233 s on 16 vCPUs (AMD EPYC).", "r²SCAN+rVV10 potentials and edges of a bulk crystal in our DFT code (12 atoms): 6 s on 16 vCPUs (AMD EPYC).", "HSE06 band edges of a bulk crystal in our DFT code (12 atoms): 18 s on 16 vCPUs (AMD EPYC).", "r²SCAN+rVV10 relaxation of a slab in our DFT code, 5 runs (42 to 152 atoms): 27 to 922 s each on 16 vCPUs (AMD EPYC, Intel Xeon).", "r²SCAN+rVV10 single point of a slab in our DFT code, 2 runs (152 atoms): 375 to 521 s each on 60 vCPUs (AMD EPYC).", "r²SCAN+rVV10 single point of a slab in our DFT code, 3 runs (42 to 110 atoms): 231 to 479 s each on 16 vCPUs (Intel Xeon)."]}